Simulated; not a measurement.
{"property": "local vibrational modes of a defect", "host": "bixbyite In₂O₃", "formula": "In2O3", "defect": "Mo on a site of In paired with an interstitial O", "symbol": "Mo_In–O_i", "charge": "0", "space_group_of_the_host": "Ia-3", "series": ["Local modes of an interstitial O paired with another defect, in bixbyite In₂O₃", "Local modes of Mo_In–O_i in bixbyite In₂O₃, by charge", "Local modes of Mo_In–O_i(0) across hosts"], "method": "Every value is calculated by DFT, and not measured, in the plane-wave PAW program VASP 6.6.1, and is in the meta-GGA r²SCAN unless it's under another method's name. The cell has 80 sites, on the lattice of r²SCAN in our DFT code, with one mean-value k-point, a cutoff of 500 eV and the PAW files In_d, Mo_sv_GW and O_GW_new. Each run began with a rough one in PBEsol. The form and spin that it starts from were the lowest at this charge in HSE06, in a search of many sites, shapes and spins in our DFT code, on an earlier build, in which this charge is stable for some Fermi levels. That leaves out states whose carrier spreads into the host's bands. Such a search misses a lower form in about 4% of cases. r²SCAN relaxed that start, and moved the light atom (O#1) by ±0.02 Å along three axes. The other force constants began as the perfect supercell's in r²SCAN, with guessed springs for new bonds. Those that a local mode needs were then calculated, by further moves along it, until at least 95% of it lay along calculated moves. That analysis is by our own code. To compare methods, the screened hybrid HSE06 and the GGAs PBEsol and RPBE were each set to relax the defect in that cell, and to move it there along the highest of those modes, up to three (only the highest of a degenerate set), allowing for a small change in their shape. All keep that one lattice. Each method's own would change its values. There is no dispersion term, spin–orbit coupling, temperature or zero-point expansion of the lattice.", "lab_check": "For modes of heavier atoms, r²SCAN passed a check against 45 measured lines in semiconductors, with none in an oxide. It found no mode for one. Its harmonic values of the rest were 2.0% off on average and 9% at worst, and its changes between defects in one host were 8% off, with the right sign in 269 of the 270 that were over 3%. HSE06 was about 2% off, and PBEsol and RPBE 3 to 4% too low. Over both H and heavier atoms, 45 isotope shifts were 4.6% off. Most of the measured lines were read in abstracts, reviews and tables, and no mode in a gap of the host's bands was among them.", "known_error": "In 95 defects in oxides, nitrides and other crystals with wide gaps, a cell of about twice this size changed local modes by 0.5% on average and 2.6% at most, but for one that relaxed otherwise. A 2×2×2 k-mesh changed those of about 120 defects by 0.2% on average and 3% at most. Harder PAW files at 950 eV changed 115 defects' modes by 0.5% on average and 7% at most. Moving every atom changed three defects' by at most 0.2%. A mode near a band's edge can count as local in one cell and not in another, and one can be missed if it's weakly localised, above all in a gap, or if it lies mostly on a displaced neighbour. Under 1,000 cm⁻¹ HSE06's values, which come from its forces, are now and then rough. ", "definitions": "A local mode here lies outside the perfect crystal's phonon bands (over 1% above their top, or in a gap and 2.5% clear of them), and has at least 30% of its kinetic energy on the light atoms and their neighbours. The defect's other atoms may have modes of their own, which are given apart, and only where they were calculated and lie over 2% above the bands. The point group is that of the atoms within about 3 Å of the defect, to 0.05 Å. Modes that it makes degenerate are given as one, at their mean, since the cell's shape and its k-points can split them, and can lower the point group too. Wavenumbers are harmonic unless they're called anharmonic, and are for each element's commonest isotope. Whether a mode shows in infrared absorption or Raman scattering isn't calculated. A light atom's force constants and own wavenumbers are with every other atom held, along its three principal axes, and aren't lines of a spectrum. Its quartiles are those of the wavenumbers among which its kinetic energy along that axis is shared once all atoms move. Inside the host's bands these are rough, since they rest mostly on the perfect crystal's force constants, and are no sharp lines. A small v is a vacancy.", "notes": ["The perfect host's force constants were calculated with the PAW file In_d_GW in place of In_d.", "In the search this charge was not stable in r²SCAN, so it may not occur in equilibrium."], "structure_in_r²SCAN": {"shape": "One O lies between the sites, with 1 Mo at 1.82 Å, 2 In at 2.20 to 2.27 Å and 5 O at 2.31 to 2.82 Å. One Mo lies on a 6-fold site of In, with 7 O at 1.82 to 2.35 Å. Those two atoms are 1.82 Å apart. Of the host's other atoms, these have drawn apart: O–In from 2.21 to 2.88 Å.", "point_group": "C1", "atoms_Å": {"O#1": "0.000 0.000 0.000", "Mo#2": "-0.995 -1.420 0.542", "In#3": "1.759 0.942 0.915", "In#4": "-0.705 1.211 -1.784", "O#5": "-2.062 -0.350 -0.991", "O#6": "0.141 -1.127 2.104", "O#7": "0.921 2.249 -0.547", "O#8": "0.356 -2.605 -0.344", "In#9": "-3.391 -1.666 -1.909", "O#10": "0.812 -0.231 4.571", "O#11": "0.353 4.863 -0.916", "In#12": "-0.762 0.507 3.225"}, "largest_force_left_eV/Å": 0.007}, "electrons_in_r²SCAN": {"net_spin_μB": 1, "moments_in_the_atoms'_spheres_μB": {"Mo#2": 0.76}, "least_gap_within_one_spin_at_the_k_point_eV": 0.8, "energies_of_other_net_spins_above_it_unrelaxed_eV": {"3 μB": 2.22}}, "top_of_the_host's_phonon_bands_in_r²SCAN": "628 cm⁻¹, from the force constants of a perfect cell of 160 sites. Those lack the long-range field of the longest longitudinal optical waves, which may lie higher, or in a gap. Without that field a gap among the optical bands can also close, and a mode in it then isn't listed.", "local_modes": [{"r²SCAN_wavenumber_cm⁻¹": 808, "degeneracy": 1, "lies": "29% above the host's phonon bands", "shares_of_its_kinetic_energy": {"O#1": 0.61, "O#6": 0.17, "O#7": 0.06, "Mo#2": 0.05, "O#5": 0.03, "O#8": 0.03}, "moves_for_a_longest_of_1": {"O#1": "-0.58 -0.77 0.26", "Mo#2": "0.08 0.08 -0.01", "O#5": "0.17 -0.02 0.15", "O#6": "-0.32 0.03 -0.43", "O#7": "0.07 0.27 -0.15", "O#8": "-0.14 0.12 0.08", "O#10": "0.01 0.03 0.06"}, "changes_of_bonds_with_those_moves": {"O#1–Mo#2": -1.11, "O#1–In#3": 0.7, "O#1–In#4": 0.43, "O#1–O#5": -0.74, "O#1–O#6": -0.97, "O#1–O#7": 1.27, "O#1–O#8": -0.8}, "direction_of_O#1's_move": "17° from a ⟨110⟩ direction", "isotopes_in_r²SCAN": [{"change": "¹⁸O in place of ¹⁶O at O#1", "wavenumber_cm⁻¹": 782, "shift_cm⁻¹": -26.4}, {"change": "¹⁸O in place of ¹⁶O at O#6", "wavenumber_cm⁻¹": 802, "shift_cm⁻¹": -6.4}], "by_method_cm⁻¹": {"r²SCAN": 808, "HSE06": 831, "PBEsol": 766, "RPBE": 785}, "methods'_range_as_%_of_their_mean": 8.1}, {"r²SCAN_wavenumber_cm⁻¹": 713, "degeneracy": 1, "lies": "14% above the host's phonon bands", "shares_of_its_kinetic_energy": {"O#6": 0.43, "O#5": 0.19, "O#1": 0.16, "O#7": 0.07, "O#10": 0.04}, "moves_for_a_longest_of_1": {"O#1": "0.49 0.18 0.31", "Mo#2": "0.02 -0.02 0.06", "O#5": "-0.51 -0.36 -0.18", "O#6": "-0.59 0.16 -0.79", "O#7": "-0.05 -0.31 0.25", "O#8": "-0.05 0.05 0.02", "O#10": "0.07 0.17 0.27", "O#11": "-0.05 0.07 -0.02"}, "changes_of_bonds_with_those_moves": {"O#1–Mo#2": 0.34, "O#1–In#3": -0.61, "O#1–In#4": 0.32, "O#1–O#5": 1.18, "O#1–O#6": -1.02, "O#1–O#7": -0.63}, "isotopes_in_r²SCAN": [{"change": "¹⁸O in place of ¹⁶O at O#1", "wavenumber_cm⁻¹": 707, "shift_cm⁻¹": -6.4}, {"change": "¹⁸O in place of ¹⁶O at O#6", "wavenumber_cm⁻¹": 699, "shift_cm⁻¹": -14.7}], "by_method_cm⁻¹": {"r²SCAN": 713, "HSE06": 713, "PBEsol": 677, "RPBE": 702}, "methods'_range_as_%_of_their_mean": 5.1}, {"r²SCAN_wavenumber_cm⁻¹": 683, "degeneracy": 1, "lies": "9% above the host's phonon bands", "motion": "It's mostly a motion of other atoms, with under a tenth of its kinetic energy on O#1.", "shares_of_its_kinetic_energy": {"O#5": 0.42, "O#7": 0.23, "O#1": 0.09, "O#6": 0.08, "O#11": 0.02}, "moves_for_a_longest_of_1": {"O#1": "0.22 -0.25 0.31", "Mo#2": "0.00 0.04 -0.04", "O#5": "-0.77 -0.58 -0.26", "O#6": "0.29 -0.02 0.31", "O#7": "0.15 0.55 -0.47", "O#8": "0.05 -0.01 -0.01", "In#9": "0.04 0.04 0.03", "O#10": "-0.04 -0.10 -0.12", "O#11": "0.12 -0.18 0.03"}, "changes_of_bonds_with_those_moves": {"O#1–Mo#2": -0.21, "O#1–In#3": -0.21, "O#1–In#4": 0.45, "O#1–O#5": 1.18, "O#1–O#6": -0.1, "O#1–O#7": 0.87, "O#1–O#8": -0.21}, "isotopes_in_r²SCAN": [{"change": "¹⁸O in place of ¹⁶O at O#1", "wavenumber_cm⁻¹": 680, "shift_cm⁻¹": -3.2}], "by_method_cm⁻¹": {"r²SCAN": 683, "HSE06": 685, "PBEsol": 651, "RPBE": 671}, "methods'_range_as_%_of_their_mean": 5.1}, {"r²SCAN_wavenumber_cm⁻¹": 657, "degeneracy": 1, "lies": "5% above the host's phonon bands, but so near them that the longest longitudinal optical waves, which the cell lacks, may reach it", "motion": "It's mostly a motion of other atoms, with under a tenth of its kinetic energy on O#1.", "shares_of_its_kinetic_energy": {"O#7": 0.26, "O#11": 0.12, "O#1": 0.07, "O#10": 0.07, "O#6": 0.06, "O#5": 0.05, "O#8": 0.02}, "moves_for_a_longest_of_1": {"O#1": "0.18 0.43 -0.26", "Mo#2": "-0.04 -0.06 0.07", "In#3": "0.02 -0.03 0.05", "O#5": "0.26 0.34 -0.02", "O#6": "-0.30 0.04 -0.35", "O#7": "0.07 0.66 -0.75", "O#8": "0.23 -0.17 -0.08", "O#10": "0.17 0.29 0.40", "O#11": "0.39 -0.53 0.16"}, "changes_of_bonds_with_those_moves": {"O#1–Mo#2": 0.59, "O#1–In#3": -0.2, "O#1–In#4": -0.39, "O#1–O#5": -0.17, "O#1–O#7": 0.28, "O#1–O#8": 0.57}, "isotopes_in_r²SCAN": [{"change": "¹⁸O in place of ¹⁶O at O#1", "wavenumber_cm⁻¹": 654, "shift_cm⁻¹": -3.2}, {"change": "¹⁸O in place of ¹⁶O at O#7", "wavenumber_cm⁻¹": 646, "shift_cm⁻¹": -11.4}]}, {"r²SCAN_wavenumber_cm⁻¹": 278, "degeneracy": 1, "lies": "in the gap between the host's phonon bands, from 259 to 290 cm⁻¹", "motion": "It's mostly a motion of other atoms, with under a tenth of its kinetic energy on O#1.", "shares_of_its_kinetic_energy": {"O#8": 0.14, "Mo#2": 0.06, "O#5": 0.04}, "moves_for_a_longest_of_1": {"O#1": "-0.01 0.31 0.08", "Mo#2": "0.11 -0.04 -0.24", "In#3": "-0.06 0.03 -0.05", "In#4": "-0.01 0.08 -0.01", "O#5": "0.27 -0.38 0.26", "O#6": "-0.27 -0.09 0.12", "O#7": "0.18 0.20 0.23", "O#8": "-0.38 -0.34 0.86", "In#9": "-0.01 0.08 0.07", "O#10": "0.06 -0.11 0.12", "O#11": "0.08 -0.01 -0.07", "In#12": "0.05 0.03 0.05"}, "changes_of_bonds_with_those_moves": {"O#1–Mo#2": 0.12, "O#1–In#3": -0.21, "O#1–O#5": -0.22, "O#1–O#6": 0.21, "O#1–O#8": 0.49}}, {"r²SCAN_wavenumber_cm⁻¹": 275, "degeneracy": 1, "lies": "in the gap between the host's phonon bands, from 259 to 290 cm⁻¹", "motion": "It's mostly a motion of other atoms, with under a tenth of its kinetic energy on O#1.", "shares_of_its_kinetic_energy": {"Mo#2": 0.18, "O#8": 0.17, "In#12": 0.09, "In#9": 0.06}, "moves_for_a_longest_of_1": {"O#1": "-0.18 0.04 0.07", "Mo#2": "-0.16 -0.20 -0.34", "In#3": "0.10 0.01 -0.03", "In#4": "-0.05 -0.04 0.03", "O#5": "0.07 -0.01 -0.18", "O#6": "-0.05 -0.15 -0.17", "O#8": "0.21 0.32 -0.92", "In#9": "0.14 0.05 0.17", "O#10": "0.02 -0.02 -0.08", "O#11": "-0.07 0.05 0.20", "In#12": "-0.11 0.15 0.20"}, "changes_of_bonds_with_those_moves": {"O#1–In#3": 0.17, "O#1–O#5": -0.11, "O#1–O#6": -0.11}}], "light_atoms_in_r²SCAN": [{"atom": "O#1", "neighbours_Å": {"Mo#2": 1.817, "In#3": 2.195, "In#4": 2.268, "O#5": 2.315, "O#6": 2.391, "O#7": 2.491, "O#8": 2.651}, "principal_axes": [{"axis": "-0.61 -0.77 0.21", "force_constant_eV/Å²": 29.7, "own_wavenumber_cm⁻¹": 711, "quartiles_cm⁻¹": [610, 810, 810]}, {"axis": "0.57 -0.23 0.79", "force_constant_eV/Å²": 15.7, "own_wavenumber_cm⁻¹": 517, "quartiles_cm⁻¹": [410, 520, 590]}, {"axis": "-0.56 0.60 0.57", "force_constant_eV/Å²": 4.21, "own_wavenumber_cm⁻¹": 268, "quartiles_cm⁻¹": [190, 220, 270]}]}], "bonds_by_method_Å": {"O#1–Mo#2": {"r²SCAN": 1.817, "HSE06": 1.792, "PBEsol": 1.811, "RPBE": 1.825}}, "host_crystal": {"primitive_cell_Å": ["5.0785 5.0785 5.0785", "5.0785 -5.0785 -5.0785", "-5.0785 5.0785 -5.0785"], "supercell_matrices": {"80 sites": [[1, 0, 1], [0, 1, 1], [-1, -1, 0]]}}, "run_times": ["r²SCAN relaxation, force constants and local modes, in VASP, in the small cell (81 atoms): 12,853 s on 16 vCPUs (AMD EPYC).", "HSE06 relaxation and displacements, in VASP, in the small cell (81 atoms): 41,262 s on 32 vCPUs (AMD EPYC).", "PBEsol relaxation and displacements, in VASP, in the small cell (81 atoms): 2,474 s on 16 vCPUs (AMD EPYC).", "RPBE relaxation and displacements, in VASP, in the small cell (81 atoms): 1,612 s on 16 vCPUs (AMD EPYC).", "r²SCAN single point at another spin, in VASP, in the small cell (81 atoms): 264 s on 16 vCPUs (Intel Xeon)."]}